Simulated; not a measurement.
{"subject": "a clean grain boundary", "material": "WC (WC type)", "boundary": "(10-15) twin boundary", "method": "Plane-wave PAW DFT in our DFT code, at 0 K, without vibrations or spin–orbit coupling. The cell is a periodic bicrystal of 92 atoms, with two equivalent boundaries about 13 Å apart. r²SCAN relaxed its atoms (to 0.01 eV/Å, from a shaken start in place of the program's test for saddles) and its third vector, with the other two held at r²SCAN's bulk lattice. The boundary's energy is the bicrystal's excess over the perfect crystal, on the same k-points in the plane. The work of separation is the energy to part one boundary into two faces in 2 times its repeat, so it has no plastic work and no larger reconstruction. The faces are as the cut leaves them, and may keep part of the boundary. They may also be rough, or rebuild within that repeat as they relax. r²SCAN relaxed the faces on a coarser mesh, and their energy is on one as fine as the bicrystal's. Wherever its k-points in the plane aren't the bicrystal's, the work counts from a further single point of the bicrystal on them. The values in PBEsol and RPBE are single points on r²SCAN's structures, scaled evenly to each method's own bulk volume. The bicrystal's mesh has 90 k-points, a Gaussian smearing of 0.15 eV is extrapolated to none, and the smooth cutoff's middle is 450 eV in r²SCAN, 450 eV in PBEsol and 450 eV in RPBE. The search for lower electronic states was on for these energies.", "search": "Potentials only proposed the structures. 5,471 trials, many with annealing, varied the grains' slide and the boundary's number of atoms, in repeats of up to 2 coincidence cells, at the crystal's own composition. Most ran on the learned potential NEP89, and the learned potential PET-MAD ranked the best. The first two searches, which were independent, ended on the same energy. r²SCAN relaxed 4 candidates, and this is the lowest that ended soundly, or the simplest within 0.003 J/m² plus 0.7% of it. The cut is the weaker in r²SCAN of the two weakest that the potential found in 763 trials, in the boundary's own repeat and a larger one. It tried flat and wavy cuts, and others from annealing which side each atom goes to, on a fitted count of broken bonds.", "lab_check": "Our energies of conducting compounds' boundaries have no lab check, as we found no usable measurement.", "our_tests": "These are of samples from all our crystals. Of 62 boundaries searched again, about three times as long and from other seeds, 4 fell by 3 to 5% in energy and no other by over 1%. In 30, grains 1.7 times as thick changed the energy by 1.3% on average (at most 6.5%), and the excess volume by 0.03 Å (10% of its mean). Relaxing 13 again, with no symmetry and the program's own tolerances and test for saddles, left 12 within 0.5%, while one grain of the other transformed. On six, VASP's r²SCAN was within 3% of our DFT code's in the work of separation, and in the energy within 4%, or 0.003 J/m² for a twin of 0.02.", "doubts": ["Its work of separation is an upper bound, as a larger repeat or a further search may find a weaker cut.", "Some of these results are doubtful; see the notes after them."], "geometry": {"relation": "The upper grain is the lower one turned by 180° about the boundary's normal.", "disorientation_deg": 65, "lower_grain's_directions": {"x": "[1-210]", "y": "[50-5-2]"}, "r²SCAN_lattice_constants_A": [2.913, 2.913, 2.836], "in_series": ["twins by 180° on planes through [1-210], at 25° (twice the plane's angle to (0001))"]}, "boundary_energy_J_m2": {"r²SCAN": 3.392, "PBEsol": 3.44, "RPBE": 3.094}, "work_of_separation_J_m2": {"r²SCAN": 5.26, "PBEsol": 5.7, "RPBE": 4.45}, "agreement": "The methods agree on the sign of the boundary's energy, and span 10% of r²SCAN's value. The methods agree on the sign of the work of separation, and span 24% of r²SCAN's value.", "r²SCAN_plain_faces": {"about": "r²SCAN relaxed the perfect crystal's slab, 14 Å thick or more and in its smallest repeat, at the flat cut on this plane that the potential found weakest. Where the grains' planes differ, it's the mean of their two slabs. They weren't rebuilt, and here lie well above the faces that the boundary's own cut leaves. The work to those faces is the work of that cleaving less the boundary's energy.", "work_of_cleaving_the_perfect_crystal_J_m2": 10.15, "work_of_separation_to_those_faces_J_m2": 6.75}, "r²SCAN_form": {"about": "A bond joins unlike atoms within 2.75 Å, so any between like atoms go uncounted. An atom is disturbed if its nearest shells, of twelve or more atoms, lie, as a root mean square, over a tenth of the shortest bond from their places in either grain. A hole's radius is the distance from its middle to the nearest nucleus. Counts are for one boundary.", "excess_volume_A3_per_A2": 0.39, "repeat_in_coincidence_cells": 1, "repeat's_area_A2": 37.7, "the_boundary's_plane_is": "no mirror or glide plane", "disturbed_atoms_per_nm2": 47.8, "net_bonds_missing_per_nm2": 15.9, "bonds_cut_in_separation_per_nm2": 31.9, "shortest_distances_A": {"bicrystal": {"C–C": 1.47, "C–W": 2.06, "W–W": 2.75}, "bulk": {"C–C": 2.84, "C–W": 2.2, "W–W": 2.84}}, "roomiest_hole's_radius_A": {"bicrystal": 2.56, "bulk": 1.82}}, "r²SCAN_sites": {"about": "The 12 most disturbed of the boundary's unlike sites, and then the bulk's.", "columns": ["element", "height_over_the_boundary_A", "in_each_repeat", "bonds", "shortest_bond_A", "mean_bond_A", "voronoi_volume_A3", "bader_charge_e"], "rows": [["C", -0.49, 1, 6, 2.1, 2.18, 10.9, -1.66], ["C", 0.75, 1, 5, 2.06, 2.08, 11.0, -1.5], ["C", 0.17, 1, 4, 2.08, 2.15, 9.5, -1.04], ["W", -0.46, 1, 6, 2.07, 2.15, 10.2, 1.67], ["C", -1.74, 1, 5, 2.1, 2.13, 12.0, -1.43], ["W", 0.74, 1, 6, 2.08, 2.14, 10.0, 1.57], ["C", 0.85, 1, 6, 2.22, 2.28, 11.5, -1.51], ["W", -2.59, 1, 4, 2.1, 2.15, 14.9, 1.14], ["C", 1.64, 1, 4, 2.15, 2.19, 9.9, -0.97], ["W", 1.2, 1, 4, 2.19, 2.21, 15.5, 0.96], ["W", -2.0, 1, 5, 2.13, 2.17, 12.1, 1.27], ["W", 1.81, 1, 5, 2.06, 2.13, 11.6, 1.38], ["W", "bulk", null, 6, 2.2, 2.2, 10.4, 1.49], ["C", "bulk", null, 6, 2.2, 2.2, 10.4, -1.49]]}, "r²SCAN_other_forms": [{"repeat_in_coincidence_cells": 1, "boundary_energy_J_m2": 3.45, "excess_volume_A3_per_A2": 0.14}, {"repeat_in_coincidence_cells": 1, "boundary_energy_J_m2": 3.642, "excess_volume_A3_per_A2": 0.18}], "r²SCAN_structure": {"about": "The relaxed bicrystal, in Cartesian Å. One boundary lies at z = 13.12, and the other at about 0.", "cell": [[2.913, 0.0, 0.0], [-1.456, 12.927, 0.0], [0.0, 0.0, 26.24]], "atoms": ["C 1.46 6.40 0.17", "W 1.46 8.39 0.74", "C 1.46 1.20 0.75", "C 0.00 3.82 0.85", "W 0.00 10.77 1.20", "C 1.46 6.34 1.64", "W 0.00 0.21 1.81", "W 1.46 2.76 2.21", "C 0.00 8.85 2.26", "W 0.00 5.21 2.76", "C 1.46 11.23 2.77", "C 1.46 0.80 3.35", "W 1.46 7.67 3.40", "C 0.00 3.26 3.80", "W 0.00 10.13 3.97", "C 1.46 5.72 4.35", "W 1.46 12.58 4.52", "C 0.00 8.17 4.97", "W 1.46 2.14 5.01", "C 1.46 10.63 5.52", "W 0.00 4.59 5.56", "C 1.46 0.19 6.06", "W 1.46 7.03 6.17", "C 0.00 2.65 6.60", "W 0.00 9.49 6.72", "C 1.46 5.09 7.17", "W 1.46 11.98 7.24", "C 0.00 7.54 7.75", "W 1.46 1.52 7.79", "C 1.46 10.01 8.26", "W 0.00 3.97 8.37", "C 0.00 12.51 8.78", "W 1.46 6.42 8.97", "C 0.00 1.99 9.37", "W 0.00 8.88 9.50", "W 1.46 11.35 9.96", "C 1.46 4.47 9.97", "W 1.46 0.87 10.53", "C 0.00 6.97 10.57", "C 1.46 9.42 11.04", "W 0.00 3.27 11.13", "C 0.00 11.88 11.38", "W 1.46 5.87 11.77", "W 0.00 8.41 12.32", "C 1.46 3.66 12.63", "W 1.46 10.90 12.66", "C 0.00 6.53 13.29", "W 0.00 4.53 13.86", "C 0.00 11.72 13.87", "C 1.46 9.11 13.97", "W 1.46 2.16 14.32", "C 0.00 6.59 14.76", "W 1.46 12.72 14.93", "W 0.00 10.16 15.33", "C 1.46 4.07 15.38", "W 1.46 7.71 15.88", "C 0.00 1.70 15.89", "C 0.00 12.13 16.47", "W 0.00 5.26 16.52", "C 1.46 9.67 16.92", "W 1.46 2.80 17.09", "C 0.00 7.21 17.47", "W 0.00 0.34 17.64", "C 1.46 4.76 18.09", "W 0.00 10.78 18.13", "C 0.00 2.30 18.64", "W 1.46 8.34 18.68", "C 0.00 12.74 19.18", "W 0.00 5.89 19.29", "C 1.46 10.27 19.72", "W 1.46 3.43 19.84", "C 0.00 7.84 20.29", "W 0.00 0.95 20.36", "C 1.46 5.39 20.87", "W 0.00 11.40 20.91", "C 0.00 2.92 21.38", "W 1.46 8.96 21.49", "C 1.46 0.41 21.90", "W 0.00 6.51 22.09", "C 1.46 10.94 22.49", "W 1.46 4.05 22.62", "W 0.00 1.58 23.08", "C 0.00 8.46 23.09", "W 0.00 12.06 23.65", "C 1.46 5.95 23.69", "C 0.00 3.51 24.16", "W 1.46 9.66 24.25", "C 1.46 1.04 24.50", "W 0.00 7.06 24.89", "W 1.46 4.52 25.44", "C 0.00 9.26 25.75", "W 0.00 2.03 25.78"]}, "notes_on_the_results": {"doubts": ["Few or none of the search's random starts led straight to this form, so a lower one may well exist.", "In r²SCAN, PBEsol and RPBE the cleaved cell is spin-polarised."]}, "run_times": ["search for the boundary's low forms, on the learned potential NEP89 (in LAMMPS) and the learned potential PET-MAD, 6 runs: 931 to 1,278 s each on 16 vCPUs (AMD EPYC, Intel Xeon).", "r²SCAN relaxation of the bulk, in our DFT code (2 atoms): 23 s on 16 vCPUs (AMD EPYC).", "r²SCAN relaxation of one form of the boundary, with single points of it and of the perfect crystal, in our DFT code, 3 runs (84 to 92 atoms): 236 to 312 s each on 16 vCPUs (AMD EPYC).", "r²SCAN relaxation of one form of the boundary, with single points of it and of the perfect crystal, in our DFT code (188 atoms): 49 s on one H100.", "r²SCAN single points of the bicrystal and the perfect crystal, in our DFT code (92 atoms): 70 s on one H100.", "search for the weakest cut, on the learned potential PET-MAD, 2 runs (92 to 184 atoms): 116 to 122 s each on 16 vCPUs (AMD EPYC, Intel Xeon).", "r²SCAN relaxation and single point of the cleaved cell, in our DFT code, 4 runs (92 to 184 atoms): 178 to 328 s each on one H100.", "search for the weakest cut, by annealing on broken bonds and then on the learned potential PET-MAD, 2 runs (92 to 184 atoms): 113 to 431 s each on 16 vCPUs (AMD EPYC, Intel Xeon).", "r²SCAN single point of the bicrystal, on the k-points of its wider cleaved cell, in our DFT code (92 atoms): 54 s on one H100.", "PBEsol relaxation of the bulk, in our DFT code (2 atoms): 26 s on 16 vCPUs (AMD EPYC).", "PBEsol single points of the bicrystal and the perfect crystal, in our DFT code (48 atoms): 1,653 s on 16 vCPUs (Intel Xeon).", "PBEsol single point of the cleaved cell, in our DFT code (184 atoms): 45 s on one H100.", "PBEsol single point of the bicrystal, on the k-points of its wider cleaved cell, in our DFT code (92 atoms): 35 s on one H100.", "RPBE relaxation of the bulk, in our DFT code (2 atoms): 22 s on 16 vCPUs (AMD EPYC).", "RPBE single points of the bicrystal and the perfect crystal, in our DFT code (48 atoms): 1,966 s on 16 vCPUs (Intel Xeon).", "RPBE single point of the cleaved cell, in our DFT code (184 atoms): 44 s on one H100.", "RPBE single point of the bicrystal, on the k-points of its wider cleaved cell, in our DFT code (92 atoms): 37 s on one H100.", "r²SCAN single points of the bicrystal and the perfect crystal, in our DFT code, 2 runs (42 atoms): 1,551 to 2,459 s each on 16 vCPUs (AMD EPYC, Intel Xeon).", "search for the perfect crystal's weakest flat cut, on the learned potential PET-MAD (52 atoms): 43 s on 8 vCPUs (AMD EPYC).", "r²SCAN relaxation and single point of the cleaved cell, in our DFT code (52 atoms): 6,660 s on 16 vCPUs (Intel Xeon)."]}